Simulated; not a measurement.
{"formula": "Fr5IBr4", "space_group": "Immm", "property": "effective masses", "method": {"name": "r²SCAN+rVV10 without spin–orbit coupling or phonons, as the bare bands' conductivity masses, averaged over each edge's carriers at 300 K", "program": "The DFT code and BoltzTraP2 26.3.1", "known_error": "In our tests against HSE06 with spin–orbit coupling, r²SCAN's mean masses were 8% off for the electrons of 12 semiconductors and 13% off for the holes of nine, which were mostly too light."}, "notes": ["A carrier's mass is the harmonic mean over directions.", "The distance to the next band is the least at one k-point, among the states within 0.1 eV of the edge.", "Spin–orbit coupling on its heavy atoms can change the masses markedly.", "Values are capped at 50 mₑ. A heavier mass is only rough, and the interpolation's noise can make it far too light.", "Coordinates of k are in the reciprocal axes of the conventional cell.", "The remaining notes are on the crystal's structure and ground state.", "Nearly all the compounds of Fr from which the hull is built are copies of like elements' compounds, so a missing competing phase is likelier than usual.", "The gap of a halide in r²SCAN+rVV10 is typically 25 to 35% too narrow, by our tests.", "With spin–orbit coupling a gap in r²SCAN+rVV10 is usually too narrow, so it needn't be nearer the real one than the gap without."], "values": {"electron_mass_mₑ": 0.34, "electron_density_of_states_mass_mₑ": 0.33, "effective_density_of_conduction_states_at_300_K_per_cm3": 4.8e+18, "conduction_bottom_at": "Γ", "distance_to_the_next_conduction_band_eV": 0.99, "hole_mass_mₑ": 1.3, "hole_masses_by_direction_mₑ": {"along b": 0.43, "along a": "over 50", "along c": "over 50"}, "hole_density_of_states_mass_mₑ": 4.8, "effective_density_of_valence_states_at_300_K_per_cm3": 2.6e+20, "valence_top_at": "zone-boundary point k = (0.5, 0, 0.5)", "distance_to_the_next_valence_band_eV": 0.09}, "structure": {"cell": {"a": 5.274, "b": 7.478, "c": 26.343}, "sites": [["Fr", "2a", 0, 0, 0], ["Fr", "4i", 0, 0, 0.1977], ["Fr", "4i", 0, 0, 0.3921], ["I", "2d", 0.5, 0, 0.5], ["Br", "4j", 0.5, 0, 0.0999], ["Br", "4j", 0.5, 0, 0.2953]], "relaxed_in": "r²SCAN+rVV10", "starting_structure": "a guess, made by putting other elements into another crystal's structure, with its cell estimated from like compounds, by learned potentials and a fit to DFT's volumes"}, "ground_state": {"method": "r²SCAN+rVV10", "program": "dft", "energy_above_hull_meV_per_atom": 60, "magnetic_order": "none"}, "notes_on_the_results": {"notes": ["Holes, whose edge lies at the zone-boundary point k = (0.5, 0, 0.5): 0.43 mₑ along b, 60 along a and over 4600 along c, with a harmonic mean of 1.27. Their density-of-states mass, with all bands and valleys, is 4.76 mₑ. At the edge's own wavevector, the next band lies 0.29 eV lower. Among the states within 0.1 eV of the edge, that vertical distance falls to about 0.09 eV."]}, "run_times": {"this_property": ["r²SCAN+rVV10 single point with band energies, 6 runs (10 atoms, 25 k-points): from 20 s (bands at 37 k-points) to 3.0 min (bands at 320 k-points) on 16 vCPUs (Intel Xeon), summing to 7.6 min.", "r²SCAN+rVV10 single point with band energies (10 atoms, 25 k-points, bands at 1 k-point): 48 s on 4 vCPUs (Intel Xeon).", "BoltzTraP2, band interpolation and Boltzmann transport (10 atoms, 6 bands, 424 irreducible k-points): 9 s on 4 vCPUs (Intel Xeon).", "Together these used 2.1 vCPU-hours."]}}